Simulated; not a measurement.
{"film": "amorphous In–Ga–Zn oxide (In:Ga:Zn = 3:1:1)", "defect": "one added O", "series": "Added O atoms in amorphous In–Ga–Zn oxide (In:Ga:Zn = 3:1:1), from site to site", "method": "Plane-wave PAW DFT in our DFT code, at the one k-point (¼, ¼, ¼) and at the film's own fixed lattice. r²SCAN found the structures, with the middle of a smooth cutoff at 330 eV in the searches and then at 540 eV. HSE06, DD-PBE0 and HISS are single points at those structures, at 510 eV. DD-PBE0 has 1/ε∞ = 0.26 of exact exchange, by the film's calculated ε∞, and HISS is a double range-separated hybrid. An even number of electrons was relaxed without spin, and then tested for a lower magnetic state in r²SCAN, but in the hybrids only at a peroxide's saddles with a narrow gap. \"HSE06, relaxed\" is no single point, but has each structure converged again in HSE06. At each charge DFT relaxed starting structures about the site. Where a first round of those gave a form of the wanted sort, with an even number of electrons, a learned potential proposed more. The lowest form of that sort was taken, which needn't be the lowest in the cell. Where hops were searched, it then settled, step by step, into any lower minimum that it reaches with its charge kept, either over less than 0.2 eV or, if that minimum is no hop away, by a way no higher than its lowest hop. The film wasn't annealed about it. At −2 the added O is an oxide ion like the rest, and is taken to be the one that is left over when all O are matched to the perfect film's sites by the least movement. At 0 two O are bonded, as a peroxide. The first starts lay within about 3.5 Å of the chosen O, and were followed wherever they relaxed to. The charge −1, which has one hole within 4.2 Å of the added O, was searched from their forms. A single hole counts as trapped if two atoms have at least 0.45 of its spin in r²SCAN, by Hirshfeld's moments. r²SCAN tends to spread a hole, and to distort the film too little about it. It may find none where a hybrid would, and the hybrids' single points may bind one too weakly. That, or a missed form, would make the correlation energy U too low. So a hole was also relaxed in HSE06 directly, with the metals pushed back from one O near the defect, and the spin set there. It began from r²SCAN's lowest minimum, or from the form with no hole, and r²SCAN's starts may include its result. In \"HSE06, relaxed\", levels and comparisons between sites take the lower of the two forms, unless that hole went over 4.2 Å away. Where it's over 0.1 eV the lower, those comparisons leave out the other methods' values that involve this charge, as a film's means always do. They leave out those values in every method where HSE06's hole didn't stay at the defect, and r²SCAN's lies over 0.2 eV above one that spread or went elsewhere. A hop moves the defect by over 1.5 Å, or changes which anions are bonded to each other. It keeps its charge all the way, and in r²SCAN has a barrier back of at least 0.15 eV. Ways on which the charge leaves for a band weren't aimed at, and don't count. An oxide ion often moves by pushing on the next, so any O within 3 Å of it may make that move. But where the spare's own place moves no more than 1.5 Å, it's called a rearrangement, and isn't ranked among the ion's hops. A peroxide's paths were searched without spin, so a lower one on which its two holes part would be missed. A hop's barrier is r²SCAN's highest saddle over the start, with no zero-point energy or correction for images. Where it has several, those within 0.1 eV of that one were tested too, and some lower ones, as where its prefactor is large. So was every saddle at which a peroxide's bond is over 1.6 Å long, or shared with a third O, as the hybrids raise those. Its rate adds the waiting time over any of them that lengthens the wait by a quarter or more in some method. An untested one may still be the slowest. A rate is along that one way, and counts no time in any minimum but the start. A hop's end may fall further. A single hop may be undone, so these aren't the activation energies of diffusion. Climbing-image nudged elastic bands (NEBs) ran towards the likeliest neighbouring minima. A saddle was sought at each hump, and any that converged was relaxed down both sides, until saddles, or NEBs with no hump, joined the two ends, or a few rounds had run. The lowest hops found are given, with each sort of end in turn. Rates are from harmonic transition-state theory with quantum modes and no thermal expansion, times Skodje and Truhlar's tunnelling factor for a parabolic barrier. A prefactor is one saddle's rate divided by exp(−barrier/kT), so it includes the zero-point energy, which the barrier leaves out. Every method's rate has r²SCAN's prefactor, in which any other mode within 15 cm⁻¹ of zero counts as 15. The modes are the whole cell's, at the lower cutoff. Structures and charges are r²SCAN's. A way that was still unjoined after a few rounds of NEBs was dropped, unless those put it under every joined hop, in which case more were run. In, Ga and Zn count as bonded to O, F or N within 2.65, 2.35 and 2.5 Å, and to Cl within 0.35 more. Two anions are bonded within 2.1 Å, or 2.3 with Cl. A metal's count of O leaves out an added O₂. Its bond to O is broken or made if it passes that length by 0.15 Å on both sides.", "film's_making": "The film is modelled by 8 cubic, periodic and stoichiometric cells of 168 atoms, with no surface and no hydrogen of their own. A learned potential cooled each from a melt, at 10 K/ps from 1,900 to 700 K, at no pressure. r²SCAN relaxed the cells to zero pressure, though a cube keeps a shear stress of about 1 GPa, and aged them: it put a vacancy (neutral, and +2) or a proton at each O, or a hydride beside each metal atom, relaxed, undid that and relaxed again, and kept any form that was over 0.04 eV lower with no O–O or metal–metal bond. A wider search can still find lower ones. A sputtered or ALD film isn't made so, and its structure may differ.", "known_errors": "At 14 sites of seven such defects in two compositions, r²SCAN's search was repeated with about twice the starts and paths. Two, of F and Cl in an O's place, found lower starts and hadn't ended. Of the others' 14 lowest barriers, eight stayed within 0.05 eV, and six fell, by 3 to 23%, so a lower hop is often missed. Converged again in cells four times as large, in r²SCAN at the lower cutoff, 13 barriers moved by 0.06 eV (root mean square; 4% of their mean), and one of them by about 20%. Another, which moves 26 atoms, didn't converge there. At the same structures, 94 r²SCAN barriers, none of them O₂'s, differed in VASP by 0.05 eV (root mean square; 4% of their mean), and the oxide ion's by 9%. Against the RPA at the same structures, 131 barriers of F, Cl, N₂ and the oxide ion differed by 8% in r²SCAN, 4% in HSE06, 5% in DD-PBE0 and 14% in HISS (root mean squares, over their mean of 1.3 eV). But 31 of a peroxide were on average 5% under the RPA's in r²SCAN, and 28% over it in HSE06, 33% in DD-PBE0 and 55% in HISS. These defects' prefactors weren't tested, and nor was the harmonic approximation.", "lab_check": "We know of no measured barrier or rate that is surely this defect's, so these values are unchecked.", "cell": {"atoms": "In42 Ga14 Zn14 O98", "side_Å": 13.04, "film's_density_g/cm³": 6.27}, "site": "cell 6, site 84, an O that was chosen at random, apart from its cell's others", "charges": [{"charge": "−2", "start": {"it_is": "an oxide ion", "its_anions": [{"atom": "O", "its_metals_(and_how_many_O_each_has)": "Ga at 1.91 Å (5 O), Ga at 2.01 Å (5 O), In at 2.17 Å (6 O), In at 2.34 Å (7 O)", "Bader_charge_e": -1.32}]}, "other_charges'_lowest_forms,_with_electrons_at_the_conduction_edge": {"0": {"away_Å": 3.5, "over_this_start,_with_that_move_but_no_barrier_eV": {"r²SCAN": 0.53, "HSE06": 0.83, "DD-PBE0": 1.51, "HISS": 1.67, "HSE06, relaxed": 0.87}}, "−1": {"away_Å": 0.4, "over_this_start,_with_that_move_but_no_barrier_eV": {"r²SCAN": 0.5, "HSE06": 0.81, "DD-PBE0": 1.15, "HISS": 1.24, "HSE06, relaxed": 0.85}}}, "search": "22 relaxations at neighbouring places, 30 NEBs and 29 saddles, some of which may be the same", "hops": [{"hop": "the spare oxide ion moves on", "the_spare's_place_moves,_whichever_O_takes_it,_by_Å": 3.41, "saddles_on_the_way": 1, "film's_change": {"furthest_move": "O by 1.51 Å", "move_over_0.5_Å": "6 O", "bonds_broken": "2 In–O and 2 Ga–O", "bonds_made": "3 In–O, 1 Ga–O and 1 Zn–O"}, "saddle": {"its_unstable_mode_moves_most": "O", "moving_O's_metals": "Zn at 1.88 Å (4 O), In at 2.10 Å (7 O), In at 2.55 Å (6 O)", "atoms_within_3.5_Å_of_the_moving_O_xyz": "O 0.00 0.00 0.00; Zn 1.80 -0.44 -0.30; In -1.91 0.16 -0.85; In -0.06 2.55 -0.01; Ga -0.72 -2.29 0.92; O -2.09 -1.09 1.08; O -0.33 1.85 -1.96; O -1.86 1.81 0.93; O 2.69 0.31 1.32; O 2.49 0.98 -1.56; Ga 1.13 1.07 -2.76; O 0.64 -2.26 2.18; O 0.24 0.86 3.12; O 2.19 -2.24 -0.89; In -1.91 0.54 2.60", "imaginary_wavenumber_cm⁻¹": 185}, "end": {"it_is": "an oxide ion", "its_anions": [{"atom": "O", "its_metals_(and_how_many_O_each_has)": "Zn at 1.95 Å (4 O), In at 2.10 Å (6 O), Ga at 2.16 Å (5 O), In at 2.17 Å (5 O)", "Bader_charge_e": -1.3}]}, "end_over_the_start_eV": {"r²SCAN": 0.19, "HSE06": 0.21, "DD-PBE0": 0.21, "HISS": 0.19}, "barrier_eV": {"r²SCAN": 0.71, "HSE06": 0.76, "DD-PBE0": 0.76, "HISS": 0.81, "HSE06, relaxed": 0.76}, "barrier's_range_across_methods": {"eV": 0.1, "percent_of_their_mean": 13}, "zero-point_change_eV": -0.02, "rates": {"100 °C": {"prefactor_THz": 13.0, "log10_of_the_rate_per_second": {"r²SCAN": 3.5, "HSE06": 2.9, "DD-PBE0": 2.9, "HISS": 2.1, "HSE06, relaxed": 2.9}, "range_in_decades": 1.4}, "250 °C": {"prefactor_THz": 13.0, "log10_of_the_rate_per_second": {"r²SCAN": 6.2, "HSE06": 5.8, "DD-PBE0": 5.8, "HISS": 5.3, "HSE06, relaxed": 5.8}, "range_in_decades": 1.0}, "400 °C": {"prefactor_THz": 12.0, "log10_of_the_rate_per_second": {"r²SCAN": 7.8, "HSE06": 7.4, "DD-PBE0": 7.4, "HISS": 7.0, "HSE06, relaxed": 7.4}, "range_in_decades": 0.8}}, "notes": ["At the end, relaxing in HSE06 led to another structure, with a move of 0.5 Å, so that has no value."]}, {"hop": "the spare oxide ion moves on", "the_spare's_place_moves,_whichever_O_takes_it,_by_Å": 2.83, "saddles_on_the_way": 2, "film's_change": {"furthest_move": "O by 2.32 Å", "move_over_0.5_Å": "6 O and 2 Ga", "bonds_broken": "3 In–O and 1 Ga–O", "bonds_made": "2 In–O and 2 Ga–O"}, "saddle": {"its_unstable_mode_moves_most": "O", "moving_O's_metals": "Ga at 1.80 Å (4 O), In at 2.05 Å (6 O)", "atoms_within_3.5_Å_of_the_moving_O_xyz": "O 0.00 0.00 0.00; Ga -0.11 0.39 -1.75; In -0.93 -1.71 0.63; O 0.87 1.99 -1.55; O -0.78 -0.56 2.50; O 1.08 -2.43 1.00; O -2.59 -1.06 -0.51; Ga 2.46 -1.50 0.19; O 2.59 -0.10 1.38; O -0.47 -1.19 -2.67; Ga -1.36 1.24 2.43; O -1.71 1.42 -2.09; O 2.36 -1.10 -1.68; In -0.97 3.02 -0.81; In 1.27 -0.32 3.06; O -1.31 2.92 1.41", "imaginary_wavenumber_cm⁻¹": 61}, "end": {"it_is": "an oxide ion", "its_anions": [{"atom": "O", "its_metals_(and_how_many_O_each_has)": "Ga at 1.86 Å (5 O), Ga at 1.97 Å (5 O), In at 2.10 Å (6 O)", "Bader_charge_e": -1.31}]}, "end_over_the_start_eV": {"r²SCAN": 0.42, "HSE06": 0.56, "DD-PBE0": 0.58, "HISS": 0.77, "HSE06, relaxed": 0.54}, "barrier_eV": {"r²SCAN": 0.84, "HSE06": 0.86, "DD-PBE0": 0.86, "HISS": 0.82, "HSE06, relaxed": 0.85}, "barrier's_range_across_methods": {"eV": 0.04, "percent_of_their_mean": 5}, "zero-point_change_eV": 0.0, "rates": {"100 °C": {"prefactor_THz": 13.0, "log10_of_the_rate_per_second": {"r²SCAN": 1.7, "HSE06": 1.5, "DD-PBE0": 1.5, "HISS": 2.1, "HSE06, relaxed": 1.6}, "range_in_decades": 0.6}, "250 °C": {"prefactor_THz": 15.0, "log10_of_the_rate_per_second": {"r²SCAN": 5.0, "HSE06": 4.9, "DD-PBE0": 4.9, "HISS": 5.3, "HSE06, relaxed": 4.9}, "range_in_decades": 0.4}, "400 °C": {"prefactor_THz": 15.0, "log10_of_the_rate_per_second": {"r²SCAN": 6.9, "HSE06": 6.7, "DD-PBE0": 6.8, "HISS": 7.1, "HSE06, relaxed": 6.8}, "range_in_decades": 0.3}}, "notes": ["In HISS there is little or no barrier back, so the end wouldn't last."]}], "barriers_of_the_other_hops_that_were_found,_in_r²SCAN_at_the_lower_cutoff_eV": [0.87, 0.94, 0.96], "notes": ["r²SCAN's search also met a minimum 0.17 eV under the start, with the defect 5.3 Å away and 9 of the atoms moved by over 0.5 Å.", "In r²SCAN, another charge's lowest form lies under the top of every hop that was found, so it may sooner change its charge. Doing so in place may take more."]}, {"charge": "0", "start": {"it_is": "a peroxide ion", "bonds": ["O–O at 1.499 Å"], "its_anions": [{"atom": "O", "its_metals_(and_how_many_O_each_has)": "In at 2.16 Å (6 O), In at 2.26 Å (6 O), In at 2.42 Å (6 O)", "Bader_charge_e": -0.71}, {"atom": "O", "its_metals_(and_how_many_O_each_has)": "In at 2.23 Å (6 O), In at 2.30 Å (6 O), In at 2.35 Å (6 O)", "Bader_charge_e": -0.74}]}, "other_charges'_lowest_forms,_with_electrons_at_the_conduction_edge": {"−1": {"away_Å": 3.2, "over_this_start,_with_that_move_but_no_barrier_eV": {"r²SCAN": -0.03, "HSE06": -0.02, "DD-PBE0": -0.36, "HISS": -0.43, "HSE06, relaxed": -0.02}}, "−2": {"away_Å": 3.5, "over_this_start,_with_that_move_but_no_barrier_eV": {"r²SCAN": -0.53, "HSE06": -0.83, "DD-PBE0": -1.51, "HISS": -1.67, "HSE06, relaxed": -0.87}}}, "search": "36 relaxations at neighbouring places, 11 NEBs and 14 saddles, some of which may be the same", "hops": [{"hop": "the O–O bond passes to another pair of O", "saddles_on_the_way": 2, "film's_change": {"furthest_move": "O by 2.37 Å", "move_over_0.5_Å": "3 O", "bonds_broken": "3 In–O and 1 Zn–O", "bonds_made": "1 In–O, 2 Ga–O and 1 Zn–O"}, "saddle": {"its_unstable_mode_moves_most": "O", "bonds": ["O–O at 1.948 Å", "O–O at 1.884 Å"], "its_anions": [{"atom": "O", "its_metals_(and_how_many_O_each_has)": "In at 2.12 Å (6 O), In at 2.43 Å (7 O)", "Bader_charge_e": -0.63}, {"atom": "O", "its_metals_(and_how_many_O_each_has)": "Ga at 1.97 Å (5 O), Zn at 2.07 Å (4 O), In at 2.14 Å (6 O)", "Bader_charge_e": -1.06}, {"atom": "O", "its_metals_(and_how_many_O_each_has)": "In at 2.24 Å (6 O), In at 2.30 Å (6 O), In at 2.34 Å (7 O), In at 2.44 Å (6 O)", "Bader_charge_e": -1.06}], "moving_O's_metals": "In at 2.12 Å (6 O), In at 2.43 Å (7 O)", "atoms_within_3.5_Å_of_the_moving_O_xyz": "O 0.00 0.00 0.00; O 0.50 0.95 1.55; O -0.30 -0.92 -1.69; In -1.82 0.70 0.83; In 1.91 -0.88 1.22; Zn 1.70 -0.45 -1.96; O -1.75 1.74 -1.01; O 0.92 -2.49 0.48; O 2.74 0.24 -0.46; Ga 0.14 -2.78 -1.26; In 2.34 1.98 0.80; In -1.83 0.14 -2.76; In -0.03 2.88 -1.85", "imaginary_wavenumber_cm⁻¹": 327}, "end": {"it_is": "a peroxide ion", "bonds": ["O–O at 1.490 Å"], "its_anions": [{"atom": "O", "its_metals_(and_how_many_O_each_has)": "Ga at 2.00 Å (6 O), In at 2.13 Å (6 O)", "Bader_charge_e": -0.75}, {"atom": "O", "its_metals_(and_how_many_O_each_has)": "Zn at 1.99 Å (4 O), In at 2.64 Å (6 O)", "Bader_charge_e": -0.69}]}, "end_over_the_start_eV": {"r²SCAN": 0.39, "HSE06": 0.41, "DD-PBE0": 0.41, "HISS": 0.48, "HSE06, relaxed": 0.43}, "barrier_eV": {"r²SCAN": 1.26, "HSE06": 1.62, "DD-PBE0": 1.65, "HISS": 1.99, "HSE06, relaxed": 1.63}, "barrier's_range_across_methods": {"eV": 0.74, "percent_of_their_mean": 45}, "zero-point_change_eV": -0.05, "rates": {"100 °C": {"prefactor_THz": 25.0, "log10_of_the_rate_per_second": {"r²SCAN": -3.6, "HSE06": -8.5, "DD-PBE0": -9.0, "HISS": -13.5, "HSE06, relaxed": -8.7}, "range_in_decades": 9.9}, "250 °C": {"prefactor_THz": 20.0, "log10_of_the_rate_per_second": {"r²SCAN": 1.2, "HSE06": -2.3, "DD-PBE0": -2.6, "HISS": -5.9, "HSE06, relaxed": -2.4}, "range_in_decades": 7.1}, "400 °C": {"prefactor_THz": 18.0, "log10_of_the_rate_per_second": {"r²SCAN": 3.9, "HSE06": 1.1, "DD-PBE0": 0.9, "HISS": -1.7, "HSE06, relaxed": 1.0}, "range_in_decades": 5.5}}}], "barriers_of_the_other_hops_that_were_found,_in_r²SCAN_at_the_lower_cutoff_eV": [1.52, 1.55, 1.62, 1.66, 1.72, 1.97, 2.2, 2.52], "notes": ["In r²SCAN, HSE06, DD-PBE0, HISS and relaxed HSE06, another charge's lowest form lies under the top of every hop that was found, so it may sooner change its charge in a film that has free electrons. Doing so in place may take more."]}], "note_on_the_runs": "A run of rough relaxations has up to four, with the time of all and the steps of the longest.", "run_times": ["rough r²SCAN relaxations of a search, in our DFT code, 15 runs (169 atoms): 234 to 1,191 s each on 4 vCPUs (AMD EPYC, Intel Xeon).", "rough r²SCAN bands, with their saddles and descents, in our DFT code, 41 runs (169 atoms): 298 to 7,543 s each on 4 vCPUs (AMD EPYC, Intel Xeon).", "r²SCAN saddle search and single point, in our DFT code, 3 runs (169 atoms): 335 to 522 s each on 8 vCPUs (AMD EPYC, Intel Xeon).", "single points in HSE06, DD-PBE0, HISS, with the search for lower states, in our DFT code, 2 runs (169 atoms): 42 to 43 s each on one H100.", "HSE06 saddle search and single point, in our DFT code (169 atoms): 29 s on one H100.", "r²SCAN relaxation and single point, in our DFT code, 3 runs (169 atoms): 281 to 548 s each on 8 vCPUs (AMD EPYC, Intel Xeon).", "single points in HSE06, DD-PBE0, HISS, with the search for lower states, in our DFT code, 4 runs (169 atoms): 584 to 2,007 s each on 16 vCPUs (AMD EPYC, Intel Xeon).", "HSE06 relaxation and single point, in our DFT code (169 atoms): 26 s on one H100.", "the whole cell's rough r²SCAN force constants, by finite differences, in our DFT code, 6 runs (169 atoms): 185 to 238 s each on one H100.", "HSE06 saddle search and single point, in our DFT code, 2 runs (169 atoms): 911 to 3,320 s each on 16 vCPUs (AMD EPYC, Intel Xeon).", "HSE06 relaxation and single point, in our DFT code, 2 runs (169 atoms): 673 to 1,228 s each on 16 vCPUs (Intel Xeon).", "single points in r²SCAN, HSE06, DD-PBE0, HISS, with the search for lower states, in our DFT code, 2 runs (169 atoms): 45 to 46 s each on one H100."]}